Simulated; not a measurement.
{"material": "P-31m CaSb₂O₆(10-12) on 4H SiC(11-20)", "family": "junctions of semiconductors and insulators", "design": {"substrate": "SiC 4H", "film": "CaSb2O6", "fit": 1}, "method": "One abrupt interface between two stoichiometric slabs in vacuum, at 0 K, with the film strained to the substrate. Indices are on the axes of each space group's standard setting. Each crystal was relaxed beforehand in r²SCAN+rVV10 in VASP. The learned potential PET-MAD ranked its faces and endings, and with D3 chose the arrangement, and but for magnetic metals and some other magnets set the film's thinning and inner displacements and each slab's far face, which DFT holds as they are. r²SCAN+rVV10 in our DFT code (PAW, 480 eV, dipole correction) relaxed up to 6 Å on each side of the interface, and the same atoms of each slab alone, for up to three pairs of endings. The values are those of the pair with the highest work of separation less the cost of its two cuts, which is the potential's less what the bare slabs gain in DFT. Band edges are those of the unstrained bulk crystals in HSE06, plus any spin–orbit shift from r²SCAN in VASP, lined up by the atoms' potentials in each slab's middle, and followed to the interface along any field there.", "check_against_measurements": {"summary": "The valence offsets were compared with published measurements on 103 pairs, whatever face was measured, and the conduction offsets on 40, many of them derived from measured gaps. They were 0.91 and 0.93 eV off (root mean square). Half of the valence offsets were within 0.38 eV, but 19 missed by over 1 eV, and the worst by 3.9 eV. Sorted afterwards, those with a face that is said to be made neutral by a partly filled plane, or with a warning of a field, did no better than predicting no change, and those with a gap of over 6 eV were about 1.2 eV off. The work and the dipole are unchecked. About a fifth of the library was added after this comparison: most of its magnets, ordered alloys and semimetals, every crystal of over 24 atoms, and those with Pr, Nd or a noble gas.", "properties": {"valence offset": {"bar": "missed, with a mean error in a change of 0.92 eV, against a bar of 0.35 and 1.76 for predicting no change", "least_change_taken_as_resolved": "0.95 eV"}, "conduction offset": {"bar": "missed, with a mean error in a change of 0.70 eV, against a bar of 0.35 and 1.42 for predicting no change", "least_change_taken_as_resolved": "0.95 eV"}}}, "warnings": ["Nothing tests how far the two crystals would react in time, or whether this interface could be grown. Other faces, endings or oxygen contents can give very different values."], "caution": "Some of these results are doubtful; see the notes after them.", "substrate": {"formula": "SiC", "space_group": "P6_3mc (4H)", "lattice_lengths_A": [3.074, 3.074, 10.063], "face": "(11-20)", "cells_in_the_ending": 1, "outer_planes_before_relaxing": "Si₄C₄, Si₄C₄ at 1.5 Å", "on_the_relaxed_bare_face": "each element's outermost atom lies at a depth of 0.0 Å for C and 0.2 Å for Si", "hse06_gap_eV": 3.14, "r2scan_rvv10_gap_without_spin_orbit_coupling_eV": 2.57, "spin_orbit_coupling_included": false, "bare_ionisation_energy_eV": 6.57, "bare_electron_affinity_eV": 3.43}, "film": {"formula": "CaSb2O6", "space_group": "P-31m", "lattice_lengths_A": [5.253, 5.253, 4.989], "face": "(10-12)", "cells_in_the_ending": 1, "outer_planes_before_relaxing": "SbO, O₂ at 0.7 Å, CaO at 1.0 Å, O at 1.4 Å (the cut goes through a plane of SbO₂, and leaves it partly filled, with SbO)", "on_the_relaxed_bare_face": "each element's outermost atom lies at a depth of 0.0 Å for O, 0.7 Å for Sb and 1.2 Å for Ca", "note": "The lattice lengths are the unstrained crystal's, and the bare levels the strained film's.", "hse06_gap_eV": 4.8, "r2scan_rvv10_gap_without_spin_orbit_coupling_eV": 3.64, "spin_orbit_coupling_included": true, "bare_ionisation_energy_eV": 8.93, "bare_electron_affinity_eV": 4.13}, "fit": "1 cell of CaSb₂O₆(10-12) on 1 of SiC(11-20), with [1-210] along [1-100], in 53.6 Å² and 177 atoms; the film is strained by +1.4% and −3.0% in the plane and +1.0% along its normal", "values": {"valence_offset_eV": -3.84, "conduction_offset_eV": -2.18, "work_of_separation_J_per_m2": 2.23, "shortest_distance_across_A": 1.74, "interface_dipole_eV": -1.49, "alignment": "staggered (type II), with the lower conduction edge in CaSb₂O₆ and the higher valence edge in SiC"}, "standard_errors": {}, "definitions": {"valence_offset_eV": "The film's valence edge less the substrate's.", "conduction_offset_eV": "The film's conduction edge less the substrate's.", "work_of_separation_J_per_m2": "The energy to part the interface into two relaxed slabs, with the film still strained.", "shortest_distance_across_A": "The shortest distance between an atom of the substrate and one of the film.", "interface_dipole_eV": "How far joining raises the film's levels against the substrate's, from where a common vacuum level puts them."}, "search": ["the learned potential PET-MAD, with D3's dispersion, relaxed 32 placings, and has a work of separation of 2.44 J/m² for this one", "SiC ends, before relaxing and in one cell of its face, in Si₄C₄, Si₄C₄ at 1.5 Å", "CaSb₂O₆ ends, before relaxing and in one cell of its face, in SbO, O₂ at 0.7 Å, CaO at 1.0 Å, O at 1.4 Å (the cut goes through a plane of SbO₂, and leaves it partly filled, with SbO)"], "other_endings": [], "bonding": "shortest distance across 1.74 Å (O–Si, the film's atom first); contacts within 1.17 times their covalent radii and 0.7 Å of both atoms' shortest: O–Si 5.6 per nm² at 1.74–1.76 Å, Sb–C 1.9 per nm² at 2.03 Å, Ca–C 1.9 per nm² at 2.72 Å", "structure": {"cell_A": [[5.324, 0.0, 0.0], [0.0, 10.063, 0.0], [0.0, 0.0, 51.84]], "symbols": "Si Si Si Si C C C C Si Si Si Si C C C C Si Si Si Si C C C C Si Si Si Si C C C C Si Si Si Si C C C C Si Si Si Si C C C C Si Si Si Si C C C C Si Si Si Si C C C C Si Si Si Si C C C C Si Si Si Si C C C C Si Si Si Si C C C C Si Si Si Si C C C C O Sb O O Ca O O Sb O O Sb O O Ca O O Sb O O Sb O O Ca O O Sb O O Sb O O Ca O O Sb O O Sb O O Ca O O Sb O O Sb O O Ca O O Sb O O Sb O O Ca O O Sb O O Sb O O Ca O O Sb O O Sb O O Ca O O Sb O", "substrate_atoms": 96, "positions_from_the_learned_potential_A": [[2.85, 0.12, 7.06], [2.47, 5.15, 7.06], [1.08, 2.62, 7.08], [4.24, 7.65, 7.09], [2.64, 1.85, 6.82], [2.68, 6.88, 6.82], [0.9, 4.35, 6.9], [4.42, 9.38, 6.9], [0.02, 10.05, 8.33], [5.3, 5.02, 8.33], [3.54, 2.51, 8.31], [1.78, 7.54, 8.31], [5.3, 1.87, 8.35], [0.02, 6.9, 8.35], [3.55, 4.39, 8.35], [1.77, 9.42, 8.35], [2.67, 10.06, 9.92], [2.65, 5.03, 9.92], [0.88, 2.52, 9.92], [4.44, 7.55, 9.92], [2.66, 1.89, 9.89], [2.66, 6.92, 9.89], [0.87, 4.41, 9.9], [4.45, 9.44, 9.91], [0.0, 10.06, 11.44], [5.32, 5.03, 11.44], [3.55, 2.51, 11.44], [1.78, 7.54, 11.44], [5.32, 1.88, 11.44], [0.0, 6.91, 11.44], [3.55, 4.41, 11.44], [1.78, 9.44, 11.44], [2.66, 10.06, 12.98], [2.66, 5.03, 12.98], [0.89, 2.52, 12.98], [4.44, 7.55, 12.98], [2.66, 1.88, 12.98], [2.66, 6.92, 12.98], [0.89, 4.41, 12.98], [4.44, 9.44, 12.98], [0.0, 10.06, 14.51], [0.0, 5.03, 14.51], [3.55, 2.52, 14.51], [1.77, 7.55, 14.51], [0.0, 1.88, 14.51], [0.0, 6.92, 14.51], [3.55, 4.41, 14.51], [1.77, 9.44, 14.51], [2.66, 10.06, 16.05], [2.66, 5.03, 16.05], [0.89, 2.52, 16.05], [4.44, 7.55, 16.05], [2.66, 1.88, 16.05], [2.66, 6.92, 16.05], [0.89, 4.41, 16.05], [4.44, 9.44, 16.05], [0.0, 10.06, 17.59], [0.0, 5.03, 17.59], [3.55, 2.52, 17.59], [1.77, 7.55, 17.59], [0.0, 1.88, 17.59], [0.0, 6.92, 17.59], [3.55, 4.41, 17.59], [1.77, 9.44, 17.59], [2.66, 10.06, 19.14], [2.66, 5.03, 19.11], [0.89, 2.51, 19.13], [4.43, 7.54, 19.12], [2.66, 1.88, 19.13], [2.66, 6.92, 19.12], [0.89, 4.4, 19.12], [4.44, 9.44, 19.12], [0.01, 10.06, 20.64], [0.0, 5.03, 20.66], [3.55, 2.5, 20.68], [1.76, 7.55, 20.66], [0.01, 1.89, 20.67], [5.31, 6.91, 20.63], [3.55, 4.4, 20.64], [1.78, 9.45, 20.68], [2.69, 10.04, 22.27], [2.64, 5.07, 22.11], [0.89, 2.49, 22.26], [4.43, 7.53, 22.21], [2.66, 1.86, 22.24], [2.65, 6.93, 22.2], [0.9, 4.39, 22.21], [4.44, 9.41, 22.19], [0.23, 0.09, 23.47], [5.32, 5.15, 23.69], [3.66, 2.5, 23.68], [1.66, 7.58, 23.71], [5.3, 1.81, 23.73], [0.02, 6.9, 23.59], [3.64, 4.39, 23.54], [1.82, 9.41, 23.8], [2.91, 6.44, 45.02], [2.75, 8.24, 44.28], [1.95, 9.77, 44.95], [0.74, 4.64, 44.24], [2.3, 1.62, 43.82], [4.39, 8.72, 43.61], [3.36, 3.7, 43.69], [2.34, 5.41, 43.4], [1.7, 7.28, 42.91], [0.34, 2.21, 42.81], [5.03, 4.11, 42.65], [4.02, 5.79, 42.36], [3.33, 0.89, 41.9], [5.09, 7.78, 41.72], [1.39, 4.74, 41.74], [0.74, 9.9, 41.34], [5.03, 1.52, 41.04], [4.33, 3.36, 40.91], [3.09, 8.47, 40.5], [2.38, 0.25, 40.29], [1.38, 1.95, 40.03], [0.73, 7.04, 39.69], [2.37, 4.01, 39.63], [4.07, 0.87, 39.41], [3.39, 6.01, 39.11], [2.39, 7.7, 38.81], [1.69, 9.54, 38.6], [0.43, 4.59, 38.3], [5.06, 6.43, 38.09], [4.06, 8.12, 37.8], [3.38, 3.19, 37.49], [5.06, 0.1, 37.35], [1.41, 7.07, 37.2], [0.73, 2.14, 36.9], [5.05, 3.83, 36.6], [4.36, 5.67, 36.39], [3.1, 0.72, 36.09], [2.4, 2.57, 35.88], [1.4, 4.25, 35.59], [0.72, 9.39, 35.28], [2.4, 6.3, 35.14], [4.07, 3.2, 34.99], [3.39, 8.34, 34.69], [2.39, 10.02, 34.39], [1.69, 1.81, 34.18], [0.43, 6.92, 33.88], [5.06, 8.76, 33.67], [4.06, 0.38, 33.38], [3.38, 5.52, 33.07], [5.06, 2.43, 32.93], [1.41, 9.39, 32.79], [0.73, 4.47, 32.48], [5.05, 6.16, 32.18], [4.36, 8.0, 31.97], [3.1, 3.05, 31.67], [2.4, 4.89, 31.46], [1.4, 6.58, 31.17], [0.75, 1.65, 30.82], [2.43, 8.63, 30.81], [4.08, 5.51, 30.57], [3.43, 0.6, 30.22], [2.43, 2.29, 29.95], [1.73, 4.14, 29.72], [0.48, 9.21, 29.49], [5.11, 1.01, 29.22], [4.1, 2.71, 28.9], [3.51, 7.59, 28.71], [5.03, 4.79, 28.65], [1.45, 1.66, 28.31], [0.82, 6.65, 27.9], [5.14, 8.41, 27.82], [4.44, 0.21, 27.55], [3.09, 5.2, 27.03], [2.53, 7.18, 27.03], [1.5, 8.84, 26.87], [0.62, 4.52, 25.16], [2.47, 0.65, 26.27], [4.14, 7.96, 26.22], [2.89, 2.58, 25.22], [2.54, 4.58, 25.26], [2.25, 6.69, 25.1]], "relaxed_positions_A": [[2.85, 0.12, 7.06], [2.47, 5.15, 7.06], [1.08, 2.62, 7.08], [4.24, 7.65, 7.09], [2.64, 1.85, 6.82], [2.68, 6.88, 6.82], [0.9, 4.35, 6.9], [4.42, 9.38, 6.9], [0.02, 10.05, 8.33], [5.3, 5.02, 8.33], [3.54, 2.51, 8.31], [1.78, 7.54, 8.31], [5.3, 1.87, 8.35], [0.02, 6.9, 8.35], [3.55, 4.39, 8.35], [1.77, 9.42, 8.35], [2.67, 10.06, 9.92], [2.65, 5.03, 9.92], [0.88, 2.52, 9.92], [4.44, 7.55, 9.92], [2.66, 1.89, 9.89], [2.66, 6.92, 9.89], [0.87, 4.41, 9.9], [4.45, 9.44, 9.91], [0.0, 10.06, 11.44], [5.32, 5.03, 11.44], [3.55, 2.51, 11.44], [1.78, 7.54, 11.44], [5.32, 1.88, 11.44], [0.0, 6.91, 11.44], [3.55, 4.41, 11.44], [1.78, 9.44, 11.44], [2.66, 10.06, 12.98], [2.66, 5.03, 12.98], [0.89, 2.52, 12.98], [4.44, 7.55, 12.98], [2.66, 1.88, 12.98], [2.66, 6.92, 12.98], [0.89, 4.41, 12.98], [4.44, 9.44, 12.98], [0.0, 10.06, 14.51], [0.0, 5.03, 14.51], [3.55, 2.52, 14.51], [1.77, 7.55, 14.51], [0.0, 1.88, 14.51], [0.0, 6.92, 14.51], [3.55, 4.41, 14.51], [1.77, 9.44, 14.51], [2.66, 10.06, 16.05], [2.66, 5.03, 16.05], [0.89, 2.52, 16.05], [4.44, 7.55, 16.05], [2.66, 1.88, 16.05], [2.66, 6.92, 16.05], [0.89, 4.41, 16.05], [4.44, 9.44, 16.05], [0.0, 10.06, 17.59], [0.0, 5.03, 17.59], [3.55, 2.52, 17.59], [1.77, 7.55, 17.59], [0.0, 1.88, 17.59], [0.0, 6.92, 17.59], [3.55, 4.41, 17.59], [1.77, 9.44, 17.59], [2.66, 10.06, 19.13], [2.66, 5.03, 19.11], [0.89, 2.51, 19.14], [4.44, 7.54, 19.12], [2.66, 1.88, 19.14], [2.66, 6.92, 19.13], [0.89, 4.4, 19.13], [4.44, 9.44, 19.13], [0.01, 10.06, 20.65], [0.0, 5.03, 20.67], [3.55, 2.5, 20.68], [1.76, 7.55, 20.66], [0.01, 1.89, 20.68], [5.31, 6.91, 20.65], [3.55, 4.4, 20.64], [1.79, 9.45, 20.68], [2.68, 10.04, 22.26], [2.64, 5.07, 22.12], [0.9, 2.49, 22.28], [4.43, 7.52, 22.23], [2.67, 1.87, 22.25], [2.65, 6.92, 22.2], [0.9, 4.39, 22.23], [4.44, 9.41, 22.2], [0.21, 0.06, 23.5], [5.32, 5.16, 23.7], [3.69, 2.51, 23.69], [1.65, 7.57, 23.69], [5.33, 1.8, 23.77], [-0.02, 6.93, 23.67], [3.65, 4.39, 23.55], [1.82, 9.4, 23.8], [2.9, 6.44, 44.96], [2.74, 8.24, 44.22], [1.94, 9.77, 44.89], [0.73, 4.65, 44.18], [2.29, 1.62, 43.76], [4.38, 8.72, 43.55], [3.35, 3.7, 43.63], [2.33, 5.41, 43.34], [1.7, 7.28, 42.85], [0.34, 2.22, 42.75], [5.02, 4.12, 42.59], [4.01, 5.79, 42.3], [3.33, 0.89, 41.84], [5.08, 7.78, 41.66], [1.38, 4.75, 41.68], [0.73, 9.91, 41.28], [5.03, 1.52, 40.98], [4.32, 3.37, 40.85], [3.09, 8.47, 40.44], [2.38, 0.25, 40.23], [1.37, 1.95, 39.97], [0.72, 7.04, 39.63], [2.36, 4.01, 39.57], [4.07, 0.88, 39.35], [3.38, 6.02, 39.05], [2.38, 7.7, 38.75], [1.69, 9.55, 38.54], [0.43, 4.59, 38.24], [5.05, 6.44, 38.03], [4.05, 8.12, 37.74], [3.37, 3.2, 37.43], [5.05, 0.1, 37.29], [1.4, 7.07, 37.14], [0.72, 2.15, 36.84], [5.05, 3.83, 36.54], [4.35, 5.68, 36.33], [3.09, 0.72, 36.03], [2.39, 2.57, 35.82], [1.39, 4.26, 35.53], [0.71, 9.39, 35.22], [2.39, 6.3, 35.08], [4.07, 3.2, 34.93], [3.38, 8.34, 34.63], [2.38, 10.03, 34.33], [1.69, 1.81, 34.12], [0.43, 6.92, 33.82], [5.05, 8.76, 33.61], [4.05, 0.39, 33.32], [3.37, 5.52, 33.01], [5.05, 2.43, 32.87], [1.4, 9.4, 32.73], [0.72, 4.47, 32.42], [5.05, 6.16, 32.12], [4.35, 8.0, 31.91], [3.09, 3.05, 31.61], [2.39, 4.9, 31.4], [1.39, 6.58, 31.11], [0.73, 1.66, 30.8], [2.42, 8.63, 30.68], [4.08, 5.51, 30.53], [3.41, 0.62, 30.21], [2.41, 2.3, 29.9], [1.7, 4.15, 29.69], [0.44, 9.22, 29.49], [5.08, 1.02, 29.2], [4.08, 2.72, 28.88], [3.48, 7.6, 28.69], [4.99, 4.79, 28.52], [1.42, 1.68, 28.28], [0.8, 6.67, 27.91], [5.12, 8.41, 27.81], [4.4, 0.22, 27.55], [3.07, 5.2, 27.03], [2.51, 7.18, 26.99], [1.48, 8.86, 26.9], [0.64, 4.53, 25.19], [2.47, 0.6, 26.12], [4.1, 8.02, 26.22], [2.93, 2.59, 25.26], [2.55, 4.57, 25.25], [2.26, 6.69, 25.09]], "largest_force_eV_per_A": 0.053}, "notes_on_the_results": {"warnings": ["The slab of CaSb₂O₆ carries a field, by which its levels are put 0.13 eV lower at the interface than in its middle. The values are less sure for that.", "CaSb₂O₆'s bare levels, and so the dipole, are those of its partly filled plane, and may be far from a real surface's. So may the line-up, where the crystals hardly bond.", "The joined cell has rearranged, moving an atom of O in CaSb₂O₆ by 1.3 Å, and another search could end elsewhere."]}, "run_times": ["structure search with the learned potential PET-MAD and D3 (177 atoms): 601 s on 16 vCPUs (AMD EPYC).", "r²SCAN+rVV10 potentials and edges of a bulk crystal in our DFT code, 2 runs (8 to 9 atoms): 4 to 9 s each on 16 vCPUs (AMD EPYC).", "HSE06 band edges of a bulk crystal in our DFT code, 2 runs (8 to 9 atoms): 6 to 10 s each on 16 vCPUs (AMD EPYC).", "r²SCAN+rVV10 relaxation of a slab in our DFT code, 3 runs (81 to 177 atoms): 46 to 381 s each on 16 vCPUs (AMD EPYC).", "r²SCAN+rVV10 single point of a slab in our DFT code, 3 runs (81 to 177 atoms): 27 to 107 s each on 16 vCPUs (AMD EPYC)."]}